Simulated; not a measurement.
{"material": "Fm-3m RbI(100) on Ia-3 Mg₃P₂(100)", "family": "junctions of semiconductors and insulators", "design": {"substrate": "Mg3P2", "film": "RbI", "fit": 1}, "method": "One abrupt interface between two stoichiometric slabs in vacuum, at 0 K, with the film strained to the substrate. Indices are on the axes of each space group's standard setting. Each crystal was relaxed beforehand in r²SCAN+rVV10 in VASP. The learned potential PET-MAD ranked its faces and endings, and with D3 chose the arrangement, and but for magnetic metals and some other magnets set the film's thinning and inner displacements and each slab's far face, which DFT holds as they are. r²SCAN+rVV10 in our DFT code (PAW, 480 eV, dipole correction) relaxed up to 6 Å on each side of the interface, and the same atoms of each slab alone, for up to three pairs of endings. The values are those of the pair with the highest work of separation less the cost of its two cuts, which is the potential's less what the bare slabs gain in DFT. Band edges are those of the unstrained bulk crystals in HSE06, plus any spin–orbit shift from r²SCAN in VASP, lined up by the atoms' potentials in each slab's middle, and followed to the interface along any field there.", "check_against_measurements": {"summary": "The valence offsets were compared with published measurements on 103 pairs, whatever face was measured, and the conduction offsets on 40, many of them derived from measured gaps. They were 0.91 and 0.93 eV off (root mean square). Half of the valence offsets were within 0.38 eV, but 19 missed by over 1 eV, and the worst by 3.9 eV. Sorted afterwards, those with a face that is said to be made neutral by a partly filled plane, or with a warning of a field, did no better than predicting no change, and those with a gap of over 6 eV were about 1.2 eV off. The work and the dipole are unchecked. About a fifth of the library was added after this comparison: most of its magnets, ordered alloys and semimetals, every crystal of over 24 atoms, and those with Pr, Nd or a noble gas.", "properties": {"valence offset": {"bar": "missed, with a mean error in a change of 0.92 eV, against a bar of 0.35 and 1.76 for predicting no change", "least_change_taken_as_resolved": "0.95 eV"}, "conduction offset": {"bar": "missed, with a mean error in a change of 0.70 eV, against a bar of 0.35 and 1.42 for predicting no change", "least_change_taken_as_resolved": "0.95 eV"}}}, "known_limit": "Our DFT code often warns that a k-mesh, which is shifted off Γ, lacks the crystal's symmetry. For 107 bulk crystals with that warning, the HSE06 gaps were within 0.1 eV of VASP's. Its effect on the slabs is untested.", "warnings": ["Only those faces of Mg₃P₂ that have small cells were tried, so it may have one of lower energy.", "Nothing tests how far the two crystals would react in time, or whether this interface could be grown. Other faces, endings or oxygen contents can give very different values."], "caution": "Some of these results are doubtful; see the notes after them.", "substrate": {"formula": "Mg3P2", "space_group": "Ia-3", "lattice_lengths_A": [11.969, 11.969, 11.969], "face": "(100)", "cells_in_the_ending": 1, "outer_planes_before_relaxing": "Mg₂, P₄ at 1.6 Å, Mg₆ at 2.8 Å (the cut goes through a plane of Mg₈, and leaves it partly filled, with Mg₂)", "on_the_relaxed_bare_face": "each element's outermost atom lies at a depth of 0.0 Å for Mg and 1.0 Å for P", "hse06_gap_eV": 2.23, "r2scan_rvv10_gap_without_spin_orbit_coupling_eV": 1.91, "spin_orbit_coupling_included": false, "bare_ionisation_energy_eV": 4.45, "bare_electron_affinity_eV": 2.21}, "film": {"formula": "RbI", "space_group": "Fm-3m", "lattice_lengths_A": [7.315, 7.315, 7.315], "face": "(100)", "cells_in_the_ending": 1, "outer_planes_before_relaxing": "RbI, RbI at 3.7 Å", "on_the_relaxed_bare_face": "each element's outermost atom lies at a depth of 0.0 Å for I and 0.0 Å for Rb", "note": "The lattice lengths are the unstrained crystal's, and the bare levels the strained film's.", "hse06_gap_eV": 4.61, "r2scan_rvv10_gap_without_spin_orbit_coupling_eV": 4.42, "spin_orbit_coupling_included": true, "bare_ionisation_energy_eV": 5.96, "bare_electron_affinity_eV": 1.35}, "fit": "5 cells of RbI(100) on 1 of Mg₃P₂(100), with [031] along [001], in 143.2 Å² and 210 atoms; the film is strained by +3.5% and +3.5% in the plane and −0.5% along its normal", "values": {"valence_offset_eV": -1.55, "conduction_offset_eV": 0.82, "work_of_separation_J_per_m2": 0.38, "shortest_distance_across_A": 2.69, "interface_dipole_eV": -0.04, "alignment": "straddling (type I), with the lower conduction edge in Mg₃P₂ and the higher valence edge in Mg₃P₂"}, "standard_errors": {"work_of_separation_J_per_m2": 0.02, "valence_offset_eV": 0.48, "conduction_offset_eV": 0.48, "interface_dipole_eV": 0.16, "shortest_distance_across_A": 0.04}, "definitions": {"valence_offset_eV": "The film's valence edge less the substrate's.", "conduction_offset_eV": "The film's conduction edge less the substrate's.", "work_of_separation_J_per_m2": "The energy to part the interface into two relaxed slabs, with the film still strained.", "shortest_distance_across_A": "The shortest distance between an atom of the substrate and one of the film.", "interface_dipole_eV": "How far joining raises the film's levels against the substrate's, from where a common vacuum level puts them.", "standard_errors": "Rough allowances for tied endings, a field in a slab, charge in r²SCAN's bands or a semimetal's gap on the k-mesh. They aren't statistical, and leave out the method's own error."}, "search": ["the learned potential PET-MAD, with D3's dispersion, relaxed 32 placings of 2 pairs of endings, and has a work of separation of 0.44 J/m² for this one", "Mg₃P₂ ends, before relaxing and in one cell of its face, in Mg₂, P₄ at 1.6 Å, Mg₆ at 2.8 Å (the cut goes through a plane of Mg₈, and leaves it partly filled, with Mg₂)", "RbI ends, before relaxing and in one cell of its face, in RbI, RbI at 3.7 Å"], "other_endings": ["in the same DFT with Mg₃P₂ ending in Mg, P₄ at 1.6 Å, Mg₇ at 2.8 Å (the cut goes through a plane of Mg₈, and leaves it partly filled, with Mg), which ranks 0.02 J/m² behind: valence offset −0.59 eV, conduction offset +1.78 eV, dipole −0.36 eV and work of separation 0.35 J/m², with a bare ionisation energy of 5.73 eV for Mg₃P₂ and I–Mg nearest across (its joined cell's furthest atom, of Mg, moved 2.12 Å; less sure, for a rearranged joined cell and a rearranged bare slab)", "another pair of endings ties with the first, in this ranking or in the potential's alone, so its values could have come first"], "bonding": "shortest distance across 2.69 Å (I–Mg, the film's atom first); contacts within 1.17 times their covalent radii and 0.7 Å of both atoms' shortest: I–Mg 1.4 per nm² at 2.69 Å, Rb–P 2.8 per nm² at 3.44–3.67 Å, Rb–Mg 1.4 per nm² at 3.99–4.04 Å", "structure": {"cell_A": [[11.968, 0.0, 0.0], [0.0, 11.968, 0.0], [0.0, 0.0, 57.6]], "symbols": "Mg Mg P P P P Mg Mg Mg Mg Mg Mg Mg Mg Mg Mg P P P P P P P P Mg Mg Mg Mg Mg Mg Mg Mg Mg Mg Mg Mg P P P P P P P P Mg Mg Mg Mg Mg Mg Mg Mg Mg Mg Mg Mg P P P P P P P P Mg Mg Mg Mg Mg Mg Mg Mg Mg Mg Mg Mg P P P P P P P P Mg Mg Mg Mg Mg Mg Mg Mg Mg Mg Mg Mg P P P P P P P P Mg Mg Mg Mg Mg Mg Mg Mg Mg Mg Mg Mg P P P P P P P P Mg Mg Mg Mg Mg Mg Mg Mg Mg Mg Mg Mg P P P P P P P P Mg Mg Mg Mg Mg Mg Mg Mg Mg Mg P P P P Mg Mg Rb I Rb I Rb I Rb I Rb I Rb I Rb I Rb I Rb I Rb I Rb I Rb I Rb I Rb I Rb I Rb I Rb I Rb I Rb I Rb I Rb I Rb I Rb I Rb I Rb I", "substrate_atoms": 160, "positions_from_the_learned_potential_A": [[1.48, 1.61, 7.3], [4.47, 10.34, 7.3], [5.63, 8.65, 8.32], [0.35, 3.33, 8.31], [2.98, 11.97, 8.17], [8.98, 5.99, 8.68], [1.71, 10.61, 9.93], [10.39, 4.22, 9.57], [7.56, 7.77, 9.56], [4.26, 1.36, 9.93], [1.7, 4.6, 9.91], [4.29, 7.37, 9.92], [7.66, 4.77, 10.39], [0.85, 1.82, 10.36], [10.3, 7.21, 10.39], [5.12, 10.15, 10.37], [8.88, 8.99, 11.37], [9.08, 2.99, 11.37], [2.98, 2.98, 11.35], [3.0, 8.99, 11.35], [5.91, 0.28, 11.36], [0.08, 5.74, 11.4], [0.07, 11.7, 11.37], [5.91, 6.23, 11.4], [10.56, 1.4, 12.64], [4.61, 4.52, 12.64], [7.39, 10.57, 12.64], [1.37, 7.45, 12.65], [4.26, 1.33, 12.99], [1.72, 10.64, 12.99], [7.73, 7.38, 12.92], [10.22, 4.59, 12.91], [4.56, 7.7, 13.07], [7.44, 1.78, 12.84], [10.51, 10.19, 12.84], [1.43, 4.27, 13.07], [2.99, 5.98, 14.09], [8.98, 0.0, 14.09], [11.69, 2.99, 14.37], [0.28, 8.98, 14.37], [6.27, 8.98, 14.37], [5.7, 2.99, 14.37], [8.98, 5.98, 14.65], [2.99, 0.0, 14.65], [7.42, 4.23, 15.73], [4.55, 10.22, 15.73], [1.44, 1.75, 15.73], [10.53, 7.73, 15.73], [7.73, 10.61, 15.81], [10.22, 1.36, 15.81], [4.23, 4.62, 15.81], [1.75, 7.34, 15.81], [1.36, 10.53, 16.12], [7.34, 7.42, 16.12], [4.62, 1.44, 16.12], [10.61, 4.55, 16.12], [2.99, 2.99, 17.36], [2.99, 8.98, 17.36], [8.98, 8.98, 17.36], [8.98, 2.99, 17.36], [0.0, 6.27, 17.36], [5.98, 11.69, 17.36], [5.98, 5.7, 17.36], [0.0, 0.28, 17.36], [4.62, 7.42, 18.6], [10.61, 10.53, 18.6], [1.36, 4.55, 18.6], [7.34, 1.44, 18.6], [10.22, 7.34, 18.92], [7.73, 4.62, 18.92], [1.75, 1.36, 18.92], [4.23, 10.61, 18.92], [10.53, 1.75, 18.99], [1.44, 7.73, 18.99], [4.55, 4.23, 18.99], [7.42, 10.22, 18.99], [8.98, 0.0, 20.07], [2.99, 5.98, 20.07], [5.7, 8.98, 20.35], [6.27, 2.99, 20.35], [0.28, 2.99, 20.35], [11.69, 8.98, 20.35], [2.99, 0.0, 20.64], [8.98, 5.98, 20.64], [1.44, 10.22, 21.72], [10.53, 4.23, 21.72], [7.42, 7.73, 21.72], [4.55, 1.75, 21.72], [1.75, 4.62, 21.79], [4.23, 7.34, 21.79], [10.22, 10.61, 21.79], [7.73, 1.36, 21.79], [7.34, 4.55, 22.1], [1.36, 1.44, 22.1], [10.61, 7.42, 22.1], [4.62, 10.53, 22.1], [8.98, 8.98, 23.35], [8.98, 2.99, 23.35], [2.99, 2.99, 23.35], [2.99, 8.98, 23.35], [5.98, 0.28, 23.35], [0.0, 5.7, 23.35], [0.0, 11.69, 23.35], [5.98, 6.27, 23.35], [10.61, 1.44, 24.59], [4.62, 4.55, 24.59], [7.34, 10.53, 24.59], [1.36, 7.42, 24.59], [4.23, 1.36, 24.9], [1.75, 10.61, 24.9], [7.73, 7.34, 24.9], [10.22, 4.62, 24.9], [4.55, 7.73, 24.98], [7.42, 1.75, 24.98], [10.53, 10.22, 24.98], [1.44, 4.23, 24.98], [2.99, 5.98, 26.06], [8.98, 0.0, 26.06], [11.69, 2.99, 26.34], [0.28, 8.98, 26.34], [6.27, 8.98, 26.34], [5.7, 2.99, 26.34], [8.98, 5.98, 26.62], [2.99, 0.0, 26.62], [7.41, 4.26, 27.65], [4.53, 10.2, 27.84], [1.45, 1.77, 27.84], [10.54, 7.7, 27.65], [7.71, 10.63, 27.72], [10.25, 1.33, 27.72], [4.23, 4.59, 27.79], [1.75, 7.37, 27.79], [1.4, 10.55, 28.1], [7.33, 7.43, 28.06], [4.58, 1.42, 28.11], [10.62, 4.54, 28.06], [3.04, 3.01, 29.33], [2.95, 8.96, 29.31], [8.96, 8.94, 29.35], [8.99, 3.03, 29.35], [11.91, 6.23, 29.34], [6.05, 11.67, 29.33], [6.04, 5.73, 29.33], [11.91, 0.29, 29.32], [4.33, 7.21, 30.37], [10.92, 10.29, 30.41], [1.67, 4.77, 30.39], [7.03, 1.67, 30.4], [10.32, 7.43, 30.83], [7.61, 4.53, 30.82], [10.32, 1.44, 30.74], [1.56, 7.82, 31.1], [4.43, 4.17, 31.1], [7.67, 10.54, 30.75], [9.02, 11.96, 32.34], [3.01, 6.0, 32.12], [6.31, 3.16, 32.35], [11.63, 8.79, 32.35], [10.8, 10.7, 33.47], [7.41, 1.41, 33.5], [10.38, 2.49, 50.26], [9.19, 6.08, 50.3], [9.2, 6.07, 46.65], [5.59, 4.88, 46.64], [10.38, 2.49, 43.0], [9.19, 6.08, 43.0], [9.17, 6.09, 39.23], [10.37, 2.48, 39.38], [10.42, 2.8, 35.86], [9.11, 6.07, 35.34], [0.81, 7.28, 50.26], [11.58, 10.87, 50.3], [11.59, 10.86, 46.65], [7.98, 9.67, 46.64], [0.81, 7.28, 43.0], [11.58, 10.87, 43.0], [11.6, 10.83, 39.5], [0.77, 7.3, 39.13], [1.06, 7.05, 35.02], [11.58, 11.27, 35.97], [5.6, 4.88, 50.26], [4.4, 8.48, 50.3], [4.41, 8.46, 46.65], [0.8, 7.28, 46.64], [5.6, 4.88, 43.0], [4.4, 8.47, 43.0], [4.36, 8.45, 39.28], [5.6, 4.9, 39.14], [5.24, 5.16, 34.98], [4.42, 8.74, 35.58], [7.99, 9.67, 50.26], [6.79, 1.29, 50.3], [6.8, 1.28, 46.65], [3.19, 0.1, 46.64], [7.99, 9.67, 43.0], [6.79, 1.29, 43.0], [6.76, 1.36, 39.55], [7.99, 9.7, 39.34], [7.95, 9.42, 35.8], [6.95, 1.0, 36.1], [3.2, 0.1, 50.26], [2.0, 3.69, 50.3], [2.02, 3.68, 46.65], [10.38, 2.49, 46.64], [3.2, 0.09, 43.0], [2.0, 3.69, 43.0], [2.03, 3.74, 39.32], [3.2, 0.11, 39.33], [3.29, 0.19, 35.72], [1.95, 3.52, 35.67]], "relaxed_positions_A": [[1.48, 1.61, 7.3], [4.47, 10.34, 7.3], [5.63, 8.65, 8.32], [0.35, 3.33, 8.31], [2.98, 11.97, 8.17], [8.98, 5.99, 8.68], [1.71, 10.61, 9.93], [10.39, 4.22, 9.57], [7.56, 7.77, 9.56], [4.26, 1.36, 9.93], [1.7, 4.6, 9.91], [4.29, 7.37, 9.92], [7.66, 4.77, 10.39], [0.85, 1.82, 10.36], [10.3, 7.21, 10.39], [5.12, 10.15, 10.37], [8.88, 8.99, 11.37], [9.08, 2.99, 11.37], [2.98, 2.98, 11.35], [3.0, 8.99, 11.35], [5.91, 0.28, 11.36], [0.08, 5.74, 11.4], [0.07, 11.7, 11.37], [5.91, 6.23, 11.4], [10.56, 1.4, 12.64], [4.61, 4.52, 12.64], [7.39, 10.57, 12.64], [1.37, 7.45, 12.65], [4.26, 1.33, 12.99], [1.72, 10.64, 12.99], [7.73, 7.38, 12.92], [10.22, 4.59, 12.91], [4.56, 7.7, 13.07], [7.44, 1.78, 12.84], [10.51, 10.19, 12.84], [1.43, 4.27, 13.07], [2.99, 5.98, 14.09], [8.98, 0.0, 14.09], [11.69, 2.99, 14.37], [0.28, 8.98, 14.37], [6.27, 8.98, 14.37], [5.7, 2.99, 14.37], [8.98, 5.98, 14.65], [2.99, 0.0, 14.65], [7.42, 4.23, 15.73], [4.55, 10.22, 15.73], [1.44, 1.75, 15.73], [10.53, 7.73, 15.73], [7.73, 10.61, 15.81], [10.22, 1.36, 15.81], [4.23, 4.62, 15.81], [1.75, 7.34, 15.81], [1.36, 10.53, 16.12], [7.34, 7.42, 16.12], [4.62, 1.44, 16.12], [10.61, 4.55, 16.12], [2.99, 2.99, 17.36], [2.99, 8.98, 17.36], [8.98, 8.98, 17.36], [8.98, 2.99, 17.36], [0.0, 6.27, 17.36], [5.98, 11.69, 17.36], [5.98, 5.7, 17.36], [0.0, 0.28, 17.36], [4.62, 7.42, 18.6], [10.61, 10.53, 18.6], [1.36, 4.55, 18.6], [7.34, 1.44, 18.6], [10.22, 7.34, 18.92], [7.73, 4.62, 18.92], [1.75, 1.36, 18.92], [4.23, 10.61, 18.92], [10.53, 1.75, 18.99], [1.44, 7.73, 18.99], [4.55, 4.23, 18.99], [7.42, 10.22, 18.99], [8.98, 0.0, 20.07], [2.99, 5.98, 20.07], [5.7, 8.98, 20.35], [6.27, 2.99, 20.35], [0.28, 2.99, 20.35], [11.69, 8.98, 20.35], [2.99, 0.0, 20.64], [8.98, 5.98, 20.64], [1.44, 10.22, 21.72], [10.53, 4.23, 21.72], [7.42, 7.73, 21.72], [4.55, 1.75, 21.72], [1.75, 4.62, 21.79], [4.23, 7.34, 21.79], [10.22, 10.61, 21.79], [7.73, 1.36, 21.79], [7.34, 4.55, 22.1], [1.36, 1.44, 22.1], [10.61, 7.42, 22.1], [4.62, 10.53, 22.1], [8.98, 8.98, 23.35], [8.98, 2.99, 23.35], [2.99, 2.99, 23.35], [2.99, 8.98, 23.35], [5.98, 0.28, 23.35], [0.0, 5.7, 23.35], [0.0, 11.69, 23.35], [5.98, 6.27, 23.35], [10.61, 1.44, 24.59], [4.62, 4.55, 24.59], [7.34, 10.53, 24.59], [1.36, 7.42, 24.59], [4.23, 1.36, 24.9], [1.75, 10.61, 24.9], [7.73, 7.34, 24.9], [10.22, 4.62, 24.9], [4.55, 7.73, 24.98], [7.42, 1.75, 24.98], [10.53, 10.22, 24.98], [1.44, 4.23, 24.98], [2.99, 5.98, 26.06], [8.98, 0.0, 26.06], [11.69, 2.99, 26.34], [0.28, 8.98, 26.34], [6.27, 8.98, 26.34], [5.7, 2.99, 26.34], [8.98, 5.98, 26.62], [2.99, 0.0, 26.62], [7.41, 4.26, 27.66], [4.54, 10.2, 27.83], [1.45, 1.77, 27.84], [10.54, 7.71, 27.66], [7.71, 10.63, 27.73], [10.24, 1.33, 27.73], [4.22, 4.6, 27.79], [1.77, 7.37, 27.79], [1.4, 10.55, 28.1], [7.33, 7.43, 28.05], [4.58, 1.42, 28.11], [10.62, 4.54, 28.06], [3.04, 3.0, 29.35], [2.95, 8.97, 29.34], [8.96, 8.93, 29.37], [8.99, 3.03, 29.37], [11.92, 6.23, 29.35], [6.05, 11.68, 29.34], [6.04, 5.74, 29.35], [11.91, 0.28, 29.34], [4.32, 7.21, 30.38], [10.89, 10.3, 30.43], [1.68, 4.78, 30.38], [7.05, 1.67, 30.42], [10.35, 7.43, 30.84], [7.61, 4.53, 30.84], [10.31, 1.44, 30.75], [1.55, 7.81, 31.09], [4.45, 4.18, 31.09], [7.65, 10.53, 30.77], [9.02, 11.95, 32.35], [3.01, 6.0, 32.13], [6.3, 3.15, 32.37], [11.65, 8.81, 32.37], [10.82, 10.72, 33.49], [7.41, 1.4, 33.51], [10.38, 2.5, 50.25], [9.18, 6.09, 50.29], [9.19, 6.08, 46.64], [5.58, 4.89, 46.63], [10.38, 2.5, 42.99], [9.18, 6.09, 42.99], [9.17, 6.09, 39.21], [10.36, 2.49, 39.4], [10.42, 2.79, 35.85], [9.09, 6.06, 35.44], [0.8, 7.28, 50.25], [11.57, 10.88, 50.29], [11.59, 10.87, 46.64], [7.98, 9.68, 46.63], [0.8, 7.28, 42.99], [11.57, 10.87, 42.99], [11.59, 10.83, 39.49], [0.77, 7.3, 39.2], [1.06, 7.04, 34.98], [11.57, 11.27, 36.01], [5.59, 4.89, 50.25], [4.39, 8.48, 50.29], [4.4, 8.47, 46.64], [0.8, 7.29, 46.63], [5.59, 4.89, 42.99], [4.39, 8.48, 42.99], [4.36, 8.46, 39.26], [5.6, 4.9, 39.22], [5.22, 5.17, 34.94], [4.43, 8.73, 35.64], [7.98, 9.68, 50.25], [6.79, 1.3, 50.29], [6.8, 1.29, 46.64], [3.19, 0.11, 46.63], [7.98, 9.68, 42.99], [6.79, 1.3, 42.99], [6.75, 1.38, 39.54], [7.99, 9.7, 39.37], [7.94, 9.41, 35.78], [6.95, 0.98, 36.12], [3.2, 0.1, 50.25], [2.0, 3.7, 50.29], [2.01, 3.69, 46.64], [10.37, 2.5, 46.63], [3.2, 0.1, 42.99], [2.0, 3.69, 42.99], [2.03, 3.74, 39.31], [3.2, 0.11, 39.34], [3.28, 0.19, 35.66], [1.94, 3.52, 35.73]], "largest_force_eV_per_A": 0.041}, "notes_on_the_results": {"warnings": ["Mg₃P₂'s bare levels, and so the dipole, are those of its partly filled plane, and may be far from a real surface's. So may the line-up, where the crystals hardly bond."]}, "run_times": ["structure search with the learned potential PET-MAD and D3 (210 atoms): 640 s on 16 vCPUs (AMD EPYC).", "r²SCAN+rVV10 potentials and edges of a bulk crystal in our DFT code, 2 runs (2 to 40 atoms): 3 to 16 s each on 16 vCPUs (AMD EPYC, Intel Xeon).", "HSE06 band edges of a bulk crystal in our DFT code, 2 runs (2 to 40 atoms): 5 to 53 s each on 16 vCPUs (AMD EPYC, Intel Xeon).", "r²SCAN+rVV10 relaxation of a slab in our DFT code, 5 runs (50 to 210 atoms): 38 to 766 s each on 16 vCPUs (AMD EPYC, Intel Xeon).", "r²SCAN+rVV10 single point of a slab in our DFT code, 5 runs (50 to 210 atoms): 37 to 424 s each on 16 vCPUs (AMD EPYC, Intel Xeon)."]}